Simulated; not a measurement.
{"formula": "Au13Ga5", "space_group": "Pm", "property": "plasma frequency and Fermi velocity", "method": {"name": "r²SCAN", "program": "The DFT code and BoltzTraP2 26.3.1", "known_error": "In our tests on 28 metals, its plasma frequencies missed the measured ones by 13% in the median and were mostly too high, most of all in the magnets Fe and FeSn, at 1.7 and 2.6 times the measured."}, "notes": ["BoltzTraP2 interpolated the bands from 3729 irreducible k-points. The sums over the Fermi surface are at 300 K, without spin–orbit coupling. The plasma frequency is Drude's, unscreened. All electrons are taken to have one mean free path λ, which isn't calculated. Correlations that make electrons heavier are left out."], "values": {"plasma_frequency_eV": 5.62, "rms_fermi_velocity_1e5_m_per_s": 9.46, "resistivity_times_mean_free_path_1e-16_ohm_m2": 15.7, "lowest_plasma_frequency_eV": 4.9, "highest_plasma_frequency_eV": 6.13, "resistivity_times_mean_free_path_along_best_axis_1e-16_ohm_m2": 14.5, "resistivity_times_mean_free_path_along_worst_axis_1e-16_ohm_m2": 17.9}, "structure": {"cell": {"a": 7.809, "b": 2.938, "c": 13.36, "beta": 89.86}, "sites": [["Au", "1a", 0, 0, 0], ["Au", "1a", -0.0127, 0, 0.2862], ["Au", "1a", 0.0616, 0, 0.6374], ["Au", "1a", 0.4932, 0, 0.7796], ["Au", "1a", 0.489, 0, 0.4905], ["Au", "1a", 0.5564, 0, 0.141], ["Au", "1a", 0.8502, 0, 0.8084], ["Au", "1b", 0.1561, 0.5, 0.4495], ["Au", "1b", 0.172, 0.5, 0.8331], ["Au", "1b", 0.2288, 0.5, 0.1437], ["Au", "1b", 0.6427, 0.5, 0.9538], ["Au", "1b", 0.6571, 0.5, 0.3272], ["Au", "1b", 0.7265, 0.5, 0.6303], ["Ga", "1a", 0.3479, 0, 0.9724], ["Ga", "1a", 0.3435, 0, 0.3063], ["Ga", "1a", 0.8462, 0, 0.4734], ["Ga", "1b", 0.3467, 0.5, 0.6386], ["Ga", "1b", 0.8454, 0.5, 0.1377]], "relaxed_in": "r²SCAN", "starting_structure": "a guess, made by putting other elements into another crystal's structure, and relaxing or resizing it with learned potentials"}, "ground_state": {"method": "r²SCAN", "program": "dft", "energy_above_hull_meV_per_atom": 59, "magnetic_order": "none"}, "notes_on_the_results": {"notes": ["The plasma frequency is 6.13 eV along c, 5.76 along a and 4.90 along b, with a root mean square of 5.62. On their own k-mesh, these sums have 0.23 states per eV and atom at the Fermi level.", "The resistivity times λ is 14.5 × 10⁻¹⁶ Ω m² at 11° from the normal to the ab plane, 15.2 at 11° from a and 17.9 along b, with a harmonic mean of 15.7."]}, "run_times": {"this_property": ["r²SCAN single point with band energies, 17 runs (18 atoms, 160 k-points): from 34 s (bands at 72 k-points) to 4.3 min (bands at 533 k-points) on 16 vCPUs, summing to 48 min.", "BoltzTraP2, band interpolation and Boltzmann transport, 4 runs (18 atoms, 10 bands): from 10 s (72 irreducible k-points) to 21 s (1,318 irreducible k-points) on 4 vCPUs (AMD EPYC), summing to 54 s.", "BoltzTraP2, band interpolation and Boltzmann transport (18 atoms, 10 bands, 3,729 irreducible k-points): 32 s on 32 vCPUs (AMD EPYC).", "Together these used 13 vCPU-hours."]}}